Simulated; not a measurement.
{"reaction": "Ti(CH3CH(CH3)O)4 + SiH4 → Ti(CH3CH(CH3)O)3(SiH3) + CH3CH(CH3)OH", "what": "Silylation in the gas: the SiH3 of SiH4 takes the place of CH3CH(CH3)O on Ti, and that leaves with its H.", "abbreviations": {"CH3CH(CH3)O": "isopropoxide"}, "about": "One reaction of two uncharged molecules in the gas. The first is a precursor for atomic layer or chemical vapour deposition, a fragment of one or the product of its earlier exchanges, and the other a co-reactant, etchant, by-product or radical that it may meet. Such reactions run where doses overlap, and are only analogues of those on a surface. The reaction was listed by rule, so the same pair may react faster in another way, and its molecules may never have been made. Each is taken as a monomer, though some, such as BH3 and many of Al's, dimerise. Formulas show which atoms are joined, and no multiple bonds.", "method": {"program": "PySCF 2.15.1, in Gaussian basis sets with density fitting. Elements beyond Kr have scalar-relativistic core potentials, and lighter ones no relativity.", "search": "The learned potential OrbMol-v2 searched each molecule's shapes, conformers and spins. It sought the path from random guesses with the bonds half made, and by drawing the free molecules together, and followed each saddle down on both sides. Isomers of one complex are taken to interconvert freely.", "structures": "The lowest few forms of each molecule and the lowest path's saddles were relaxed in ωB97X-D3(BJ), in def2-TZVP with def2-SVP on C and H. So were that path's intermediates, and the reactants' complex and the deepest one where the potential binds them by over 34 kJ/mol, in one whole spin. That functional also gave the harmonic vibrations (by finite differences), the dipoles, the Mayer bond orders and the Hirshfeld charges, whose free atoms are spherical, spin-restricted Hartree–Fock ones.", "energies": "Single points on those structures in def2-TZVPD, with no counterpoise correction. ωB97M-V is the main method, and each molecule has the spin that is lowest in it. Open shells are unrestricted, and so is a singlet saddle, pair's complex or molecule with a partly filled d shell, where ωB97X-D3(BJ) finds that lower. Those states were tested for stability only in that functional, from which the others start. The d⁰ molecules of Cr, Ru and Os were tested too, unless a doubt says otherwise, but are taken as open shells only where all four functionals prefer that by 8 kJ/mol or more, since exact exchange favours it. Other singlet molecules are restricted and untested. r²SCAN has no exact exchange, and usually puts barriers too low. Spin–orbit coupling is left out, but for the levels of free O, OH and halogen atoms, which are from separate first-order PBE0 runs in our DFT code.", "thermal_terms": "Ideal gases at 1 bar, of rigid rotors with unscaled harmonic vibrations, each in one conformer. The entropy of modes under about 100 cm⁻¹ is damped by Grimme's formula. All the methods share these terms.", "rates": "Transition-state theory from the free reactants over each saddle, with Eckart's tunnelling. That is in series with their meeting, as hard spheres 5 Å across, and with the products' parting, by detailed balance with such a meeting (or for a single product, with its falling apart at kT/h). They're forward rates, in the limit of high pressure, with any complex in a steady state. An error of 10 kJ/mol changes one eightfold at 300 °C. The shared entropies' error can be tenfold too, and isn't in the spread."}, "known_errors": ["Against measurements on small molecules, ωB97M-V missed three of our five marks. Its reaction enthalpies are off by 7 kJ/mol on average (8%) in 27 cases with no transition metal, which passed, and by 20 (24%) in 14 with one, which missed. Its 16 rates of abstraction are off threefold on average, which passed. Its 12 other rates are off twentyfold, and their changes between like cases by 106%, which missed. The worst are its only two of transition metals: Ti(NMe2)4 with NH3 is ten million times too slow, for no known reason, and Fe(CO)4 with H2, which changes spin, 20,000 times too fast. Its 20 activation energies are off by 7 kJ/mol (42%), which missed. In that order CCSD(T), which lacks that Ti case, is off by 6%, 16%, elevenfold, eightfold and 21%. Four more cases have no calculated rate. Nearly all the rates are of silanes and germanes, and none is of Mo, W, Ru, Rh or Ir, nor of an exchange between centres, a silylation, an addition to an oxo or a transfer of O.", "In 47 random cases with a rate, most of them small, a separate search from other random starts gave one over ten times higher in 1 (2%), by 300,000 times, and over ten times lower in 2.", "DFT refines only the potential's lowest saddle for a stage, unless that fails. "], "molecules": {"Ti(CH3CH(CH3)O)4": {"spin": "singlet", "reacting_bonds": ["Ti–O 1.80 Å, order 0.97"], "dipole_D": 1.96, "symmetry_number": 1}, "SiH4": {"spin": "singlet", "reacting_bonds": ["H–Si 1.48 Å, order 0.96"], "dipole_D": 0.0, "symmetry_number": 12}, "Ti(CH3CH(CH3)O)3(SiH3)": {"spin": "singlet", "reacting_bonds": ["Ti–Si 2.54 Å, order 0.88"], "dipole_D": 2.16, "symmetry_number": 3}, "CH3CH(CH3)OH": {"spin": "singlet", "reacting_bonds": ["H–O 0.96 Å, order 0.98"], "dipole_D": 1.7, "symmetry_number": 1}}, "reaction_enthalpy_at_298_K_kJ_mol": {"ωB97M-V": 137.2, "PW6B95-D3(BJ)": 136.0, "PBE0-D3(BJ)": 128.0, "r²SCAN-D4": 144.5, "range": "16.5 kJ/mol, 12% of their mean size", "signs": "agree"}, "of_which_zero_point_kJ_mol": 7.1, "reaction_entropy_at_298_K_J_mol_K": 48.7, "ωB97M-V_reaction_free_energy_at_1_bar_kJ_mol": {"100 °C": 118.5, "200 °C": 112.7, "300 °C": 106.7, "400 °C": 100.6}, "paths": [{"whole_spin": "singlet", "tries": 176, "path": "The lowest found. A lower one may exist.", "stages": [{"saddle_between": "the reactants' complex and the products' complex, by descents in DFT", "imaginary_mode_cm-1": "1039i", "enthalpy_over_the_free_reactants_at_298_K_kJ_mol": {"ωB97M-V": 158.9, "PW6B95-D3(BJ)": 151.7, "PBE0-D3(BJ)": 139.7, "r²SCAN-D4": 142.0, "range": "19.2 kJ/mol, 13% of their mean size", "signs": "agree"}, "of_which_zero_point_kJ_mol": -2.2, "entropy_at_298_K_J_mol_K": -145.9, "parting": ["Ti–O 2.01 Å, order 0.52", "H–Si 1.94 Å, order 0.39"], "forming": ["Ti–Si 3.01 Å, order 0.39", "H–O 1.15 Å, order 0.47"], "other_bonds_between_the_two": ["Ti–H 2.13 Å, order 0.13"], "charge_on_the_first_reactants_atoms_e": 0.19, "structure_Å": "Ti 0.00 0.00 0.00; C 3.41 -0.12 2.35; H 3.46 -1.22 2.26; H 3.98 0.32 1.51; H 3.90 0.18 3.29; C 1.97 0.35 2.32; H 1.42 -0.11 3.16; C 1.83 1.86 2.40; H 2.29 2.24 3.33; H 0.77 2.16 2.39; H 2.34 2.33 1.54; O 1.37 -0.12 1.12; C -0.47 -3.02 -2.37; H -1.49 -2.84 -2.73; H -0.14 -4.01 -2.72; H 0.20 -2.26 -2.78; C -0.43 -2.98 -0.85; H -1.11 -3.75 -0.44; C 0.97 -3.19 -0.28; H 1.35 -4.18 -0.56; H 0.97 -3.11 0.82; H 1.67 -2.43 -0.68; O -0.97 -1.71 -0.42; C 1.09 2.26 -2.70; H 2.15 2.24 -2.43; H 0.54 2.80 -1.91; H 0.98 2.81 -3.65; C 0.54 0.84 -2.83; H 1.12 0.30 -3.61; C -0.94 0.81 -3.20; H -1.53 1.35 -2.45; H -1.30 -0.23 -3.25; H -1.10 1.28 -4.18; O 0.77 0.14 -1.61; C -3.31 1.88 0.47; H -3.51 1.82 -0.61; H -3.44 0.88 0.90; H -4.04 2.56 0.93; C -1.89 2.38 0.72; H -1.71 2.41 1.81; C -1.63 3.76 0.12; H -1.80 3.75 -0.96; H -2.29 4.51 0.58; H -0.59 4.06 0.31; O -0.97 1.46 0.16; Si -1.45 -0.87 2.49; H -2.92 -0.96 2.83; H -1.24 -1.58 0.70; H -0.79 -1.82 3.44; H -1.06 0.48 3.02"}], "lowest_complexes_found": [{"what": "the products' complex", "enthalpy_over_the_free_reactants_at_298_K_kJ_mol": {"ωB97M-V": 95.7, "PW6B95-D3(BJ)": 99.0, "PBE0-D3(BJ)": 92.5, "r²SCAN-D4": 105.4, "range": "12.9 kJ/mol, 13% of their mean size", "signs": "agree"}, "entropy_at_298_K_J_mol_K": -135.8, "parting": ["Ti–O 2.24 Å, order 0.34", "H–Si 3.88 Å, order 0.00"], "forming": ["Ti–Si 2.57 Å, order 0.88", "H–O 0.97 Å, order 0.91"], "charge_on_the_first_reactants_atoms_e": 0.02}]}], "rates": {"°C": [100, 200, 300, 400], "log10_rate_constant_cm3_per_molecule_and_s": {"ωB97M-V": [-36.0, -31.2, -28.0, -25.8], "PW6B95-D3(BJ)": [-35.0, -30.4, -27.4, -25.2], "PBE0-D3(BJ)": [-33.3, -29.1, -26.3, -24.3], "r²SCAN-D4": [-33.9, -29.5, -26.6, -24.6], "range": [2.7, 2.1, 1.7, 1.5]}, "ωB97M-V_log10_chance_per_collision": [-26.6, -21.9, -18.8, -16.5], "ωB97M-V_limited_at_300_°C_by": "a saddle", "ωB97M-V_tunnelling_factor_at_the_highest_saddle": [2.0, 1.5, 1.3, 1.2]}, "run_times": ["search over shapes, conformers and spins, with the learned potential OrbMol-v2, 2 runs (38 to 45 atoms): 150 to 238 s each on 16 vCPUs (AMD EPYC).", "ωB97X-D3(BJ) relaxations and vibrations, and single points in four functionals, in PySCF (45 atoms): 8,391 s on 32 vCPUs (Intel Xeon).", "search over shapes, conformers and spins, with the learned potential OrbMol-v2, 2 runs (5 to 12 atoms): 13 to 19 s each on 4 vCPUs (AMD EPYC, Intel Xeon).", "ωB97X-D3(BJ) relaxations and vibrations, and single points in four functionals, in PySCF, 2 runs (5 to 12 atoms): 24 to 201 s each on 4 vCPUs (AMD EPYC).", "ωB97X-D3(BJ) relaxations and vibrations, and single points in four functionals, in PySCF (38 atoms): 6,440 s on 16 vCPUs (AMD EPYC).", "search for a reaction's path, with the learned potential OrbMol-v2 (50 atoms): 3,192 s on 16 vCPUs (AMD EPYC).", "ωB97X-D3(BJ) saddle search and vibrations, and single points in four functionals, in PySCF (50 atoms): 31,118 s on 32 vCPUs (AMD EPYC).", "ωB97X-D3(BJ) relaxation of a complex, its vibrations, and single points in four functionals, in PySCF (50 atoms): 16,968 s on 32 vCPUs (AMD EPYC).", "search for a reaction's path, with the learned potential OrbMol-v2 (50 atoms): 1,846 s on 32 vCPUs (Intel Xeon)."]}